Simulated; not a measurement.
{"subject": "Diffusion of O along the Σ9 (114)[1-10] symmetric tilt boundary of Nb (bcc)", "series": ["Solutes and the host's own atoms diffusing along the Σ9 (114)[1-10] symmetric tilt boundary of Nb (bcc), in which the moving element changes", "Diffusion of O along grain boundaries of Nb (bcc), in which the boundary changes", "Diffusion of O along the Σ9 (114)[1-10] symmetric tilt boundary of metals, in which the host changes"], "method": "Plane-wave PAW r²SCAN, at a cutoff of 540 eV, with no spin–orbit coupling, zero-point energy, tunnelling or entropy. The periodic cell has 128 sites and one defect, 9.3 Å from its images. Its size is fixed, as are the atoms at its second boundary, 12.5 Å away. The perfect crystal's cell has 128 sites, and meshes that are about as dense. A learned potential proposed the defect's forms and the hops between them, some of several atoms at once, within about 4.5 Å of the boundary. An optimiser of ours then relaxed on r²SCAN's forces the forms that might be lowest, and the forms and saddles of the lowest routes, aiming at 0.03 eV/Å, on 4 k-points and with a Gaussian smearing of 0.25 eV. Those runs had no spin. Hops in which atoms pass from site to site in a ring round the cell were left out. Each relaxed hop was traced from end to end, in steps that move no atom by more than about 1 Å, so a short one may have no points but its ends and its top. No frequencies were calculated. Each energy is a single point on 26 k-points, with a search for lower electronic states, extrapolated from a smearing of 0.15 eV. There the program solves a few k-points and interpolates to the rest, and the search's trials take a coarser mesh. The other methods are such single points on r²SCAN's deciding structures, on 26 k-points, scaled to their own volume of Nb: PBEsol (510 eV, lengths × 0.99) and RPBE (510 eV, lengths × 1.0079). Lengths, charges and moments are r²SCAN's. A route is a chain of hops that carries O on without end, at least partly along the named direction, and its migration barrier is its highest point over that defect's lowest form. Each activation energy counts from the lowest state in its own cell, so where the boundary binds the mover it can have a higher one than the crystal and still carry more. An activation energy adds the cost of forming that defect from the lowest state of O in the same cell, with the host's atoms taken from or given to the perfect crystal. O was made to travel only as an interstitial.", "known_errors": "In random cases without a gap, a second search, twice as hard and on another potential, changed the easiest direction's value by 0.03 eV on average (2% of the mean value), and by over 0.1 eV in 4 of 32, and the other direction's by 0.02 eV on average (1% of the mean value), and by over 0.1 eV in 3 of 32. In tests, mostly of metals' grain boundaries, a new search in a cell of about twice the area changed the easiest direction's value by 0.15 eV on average (8% of the mean value), and by over 0.1 eV in 7 of 12, and the other direction's by 0.13 eV on average (6% of the mean value), and by over 0.1 eV in 3 of 11. One ordered boundary or interface at 0 K isn't a real one, which is more disordered and has many routes.", "lab_check": "This sort missed its lab check, of activation energies in metals. Differences between guests in one metal were off by 0.41 eV, or 148% of their measured size. Differences between metals' self-diffusion were off by 0.50 eV, or 54% of their measured size. Most guests' measurements are of the triple product, which includes segregation, and were compared with the route's top over the guest in the perfect crystal. The median of three of our higher-energy boundaries stood for a polycrystal. Each was taken in its easiest direction, though a real polycrystal needs the harder ones too.", "clean_boundary": {"method": "r²SCAN", "crystal": "bcc", "sigma": 9, "disorientation_deg": 38.94, "energy_J_m2": 1.199, "excess_volume_A": 0.09, "work_of_separation_J_m2": 3.89, "roomiest_hole_radius_A": 2.0, "roomiest_hole_radius_in_the_bulk_A": 1.85, "repeat_in_coincidence_cells": 2, "found_by": "A search of 1,932 trials on interatomic potentials, ranked by the learned PET-MAD, varied the grains' slide, the boundary's number of atoms and its repeat, at the crystal's composition. r²SCAN relaxed the lowest candidates, and this is the lowest of those that ended soundly, or the simplest that ties with it. Another form lies within 3% of its energy."}, "doubts": ["Some of these results are doubtful; see the notes after them."], "in_the_perfect_crystal": [{"defect": "O on a site", "searched": {"PET-MAD": {"starts": 5, "forms": 1}, "r²SCAN": {"forms": 1}}, "forms": [{"form": "A", "O": {"neighbours_A": {"Nb": [2.12, 2.16, 2.16, 2.16, 2.16]}, "next_atom_beyond_those_A": 3.7, "Voronoi_volume_A3": 13.8, "from_the_nearest_Nb_site_A": 1.62, "Bader_charge_e": -1.34}, "over_the_lowest_form_eV": {"r²SCAN": 0.0}}], "lowest_form_over_the_lowest_state_of_O_here_eV": {"r²SCAN": 2.05, "PBEsol": 1.99, "RPBE": 1.83}}, {"defect": "O as an interstitial", "searched": {"PET-MAD": {"starts": 18, "forms": 1, "paths": 10}, "r²SCAN": {"forms": 1, "paths": 1}}, "forms": [{"form": "A", "O": {"neighbours_A": {"Nb": [2.05, 2.05, 2.26, 2.26, 2.26, 2.27]}, "next_atom_beyond_those_A": 3.7, "Voronoi_volume_A3": 10.5, "Bader_charge_e": -1.39}, "over_the_lowest_form_eV": {"r²SCAN": 0.0}}], "lowest_form_over_the_lowest_state_of_O_here_eV": {"r²SCAN": 0.0, "PBEsol": 0.0, "RPBE": 0.0}, "main_hops": [{"hop": 1, "between_forms": ["A", "A"], "atoms_that_move_A": [["O", 1.65]], "O_at_the_top": {"neighbours_A": {"Nb": [2.04, 2.04, 2.04, 2.04]}, "next_atom_beyond_those_A": 3.05, "Voronoi_volume_A3": 11.6, "Bader_charge_e": -1.34}, "top_over_its_two_ends_eV": {"r²SCAN": [1.1, 1.1]}, "top_over_the_lowest_form_eV": {"r²SCAN": 1.1}}], "lowest_route_in_any_direction": {"hops_in_a_repeat": 2, "repeat_A": 3.3, "highest_hop": 1, "migration_barrier_eV": {"r²SCAN": 1.1, "PBEsol": 1.08, "RPBE": 0.93}}}], "at_the_boundary": [{"defect": "O on a site", "searched": {"PET-MAD": {"starts": 27, "forms": 9}, "r²SCAN": {"forms": 4}}, "forms": [{"form": "A", "O": {"height_A": 2.02, "neighbours_A": {"Nb": [2.2, 2.21, 2.21, 2.24, 2.28, 2.29]}, "next_atom_beyond_those_A": 3.32, "Voronoi_volume_A3": 11.5, "from_the_nearest_Nb_site_A": 1.38, "Bader_charge_e": -1.38}, "host_atoms_well_off_their_sites": 1, "over_the_lowest_form_eV": {"r²SCAN": 0.0}}, {"form": "B", "O": {"height_A": 2.85, "neighbours_A": {"Nb": [2.15, 2.18, 2.22, 2.23, 2.24, 2.28]}, "next_atom_beyond_those_A": 3.54, "Voronoi_volume_A3": 11.0, "from_the_nearest_Nb_site_A": 1.47, "Bader_charge_e": -1.39}, "host_atoms_well_off_their_sites": 1, "over_the_lowest_form_eV": {"r²SCAN": 0.04}}], "lowest_form_over_the_lowest_state_of_O_here_eV": {"r²SCAN": 0.5, "PBEsol": 0.37, "RPBE": 0.4}}, {"defect": "O as an interstitial", "searched": {"PET-MAD": {"starts": 150, "forms": 62, "paths": 940}, "r²SCAN": {"forms": 32, "paths": 20, "further_tops_looked_at": 97}}, "forms": [{"form": "A", "O": {"height_A": 1.26, "neighbours_A": {"Nb": [2.12, 2.13, 2.14, 2.18, 2.2, 2.3]}, "next_atom_beyond_those_A": 3.53, "Voronoi_volume_A3": 10.6, "Bader_charge_e": -1.38}, "over_the_lowest_form_eV": {"r²SCAN": 0.0}}, {"form": "B", "O": {"height_A": 1.27, "neighbours_A": {"Nb": [2.12, 2.13, 2.14, 2.19, 2.2, 2.3]}, "next_atom_beyond_those_A": 3.52, "Voronoi_volume_A3": 10.6, "Bader_charge_e": -1.38}, "over_the_lowest_form_eV": {"r²SCAN": 0.05}}, {"form": "C", "O": {"height_A": 2.09, "neighbours_A": {"Nb": [2.11, 2.11, 2.16, 2.17, 2.23, 2.25]}, "next_atom_beyond_those_A": 3.49, "Voronoi_volume_A3": 10.4, "Bader_charge_e": -1.39}, "over_the_lowest_form_eV": {"r²SCAN": 0.07}}, {"form": "D", "O": {"height_A": 0.51, "neighbours_A": {"Nb": [2.13, 2.14, 2.15, 2.17, 2.17, 2.35]}, "next_atom_beyond_those_A": 3.39, "Voronoi_volume_A3": 10.7, "Bader_charge_e": -1.37}, "over_the_lowest_form_eV": {"r²SCAN": 0.19}}, {"form": "E", "O": {"height_A": 0.6, "neighbours_A": {"Nb": [2.12, 2.12, 2.12, 2.13, 2.15, 2.66]}, "next_atom_beyond_those_A": 3.38, "Voronoi_volume_A3": 11.1, "Bader_charge_e": -1.36}, "over_the_lowest_form_eV": {"r²SCAN": 0.23}}, {"form": "F", "O": {"height_A": 1.48, "neighbours_A": {"Nb": [2.12, 2.13, 2.14, 2.15, 2.17]}, "next_atom_beyond_those_A": 2.7, "Voronoi_volume_A3": 11.4, "Bader_charge_e": -1.36}, "over_the_lowest_form_eV": {"r²SCAN": 0.32}}, {"form": "G", "O": {"height_A": 0.1, "neighbours_A": {"Nb": [2.08, 2.11, 2.11, 2.12, 2.13]}, "next_atom_beyond_those_A": 2.98, "Voronoi_volume_A3": 11.3, "Bader_charge_e": -1.35}, "over_the_lowest_form_eV": {"r²SCAN": 0.33}}, {"form": "H", "O": {"height_A": 0.73, "neighbours_A": {"Nb": [2.11, 2.14, 2.16, 2.16, 2.17, 2.6]}, "next_atom_beyond_those_A": 3.38, "Voronoi_volume_A3": 11.3, "Bader_charge_e": -1.36}, "over_the_lowest_form_eV": {"r²SCAN": 0.49}}, {"form": "I", "O": {"height_A": 0.74, "neighbours_A": {"Nb": [2.1, 2.14, 2.17, 2.17, 2.2, 2.49]}, "next_atom_beyond_those_A": 3.41, "Voronoi_volume_A3": 11.2, "Bader_charge_e": -1.36}, "over_the_lowest_form_eV": {"r²SCAN": 0.49}}, {"form": "J", "O": {"height_A": 0.69, "neighbours_A": {"Nb": [2.12, 2.14, 2.15, 2.15, 2.17, 2.68]}, "next_atom_beyond_those_A": 3.35, "Voronoi_volume_A3": 11.4, "Bader_charge_e": -1.36}, "over_the_lowest_form_eV": {"r²SCAN": 0.5}}], "lowest_form_over_the_lowest_state_of_O_here_eV": {"r²SCAN": 0.0, "PBEsol": 0.0, "RPBE": 0.0}, "main_hops": [{"hop": 1, "between_forms": ["D", "E"], "atoms_that_move_A": [["O", 1.62]], "O_at_the_top": {"height_A": 0.01, "neighbours_A": {"Nb": [2.12, 2.13, 2.16, 2.18, 2.3, 2.57]}, "next_atom_beyond_those_A": 3.11, "Voronoi_volume_A3": 11.4, "Bader_charge_e": -1.36}, "top_over_its_two_ends_eV": {"r²SCAN": [0.68, 0.63]}, "top_over_the_lowest_form_eV": {"r²SCAN": 0.86}}, {"hop": 2, "between_forms": ["J", "I"], "atoms_that_move_A": [["O", 1.72]], "O_at_the_top": {"height_A": 0.29, "neighbours_A": {"Nb": [2.03, 2.06, 2.07, 2.19]}, "next_atom_beyond_those_A": 2.79, "Voronoi_volume_A3": 12.2, "Bader_charge_e": -1.33}, "top_over_its_two_ends_eV": {"r²SCAN": [0.41, 0.42]}, "top_over_the_lowest_form_eV": {"r²SCAN": 0.91}}, {"hop": 3, "between_forms": ["D", "F"], "atoms_that_move_A": [["O", 1.85]], "O_at_the_top": {"height_A": 0.49, "neighbours_A": {"Nb": [2.08, 2.14, 2.15, 2.39, 2.4, 2.69]}, "next_atom_beyond_those_A": 3.05, "Voronoi_volume_A3": 12.0, "Bader_charge_e": -1.34}, "top_over_its_two_ends_eV": {"r²SCAN": [0.8, 0.67]}, "top_over_the_lowest_form_eV": {"r²SCAN": 0.99}}, {"hop": 4, "between_forms": ["F", "G"], "atoms_that_move_A": [["O", 2.12]], "O_at_the_top": {"height_A": 0.34, "neighbours_A": {"Nb": [2.02, 2.02, 2.05, 2.12]}, "next_atom_beyond_those_A": 2.96, "Voronoi_volume_A3": 12.6, "Bader_charge_e": -1.32}, "top_over_its_two_ends_eV": {"r²SCAN": [0.69, 0.68]}, "top_over_the_lowest_form_eV": {"r²SCAN": 1.01}}, {"hop": 5, "between_forms": ["D", "J"], "atoms_that_move_A": [["O", 1.82]], "O_at_the_top": {"height_A": 0.64, "neighbours_A": {"Nb": [2.03, 2.06, 2.08, 2.26, 2.37]}, "next_atom_beyond_those_A": 3.05, "Voronoi_volume_A3": 12.2, "Bader_charge_e": -1.34}, "top_over_its_two_ends_eV": {"r²SCAN": [0.88, 0.57]}, "top_over_the_lowest_form_eV": {"r²SCAN": 1.06}}, {"hop": 6, "between_forms": ["E", "I"], "atoms_that_move_A": [["O", 1.71]], "O_at_the_top": {"height_A": 0.66, "neighbours_A": {"Nb": [2.04, 2.07, 2.1, 2.25, 2.37]}, "next_atom_beyond_those_A": 2.98, "Voronoi_volume_A3": 12.2, "Bader_charge_e": -1.34}, "top_over_its_two_ends_eV": {"r²SCAN": [0.85, 0.6]}, "top_over_the_lowest_form_eV": {"r²SCAN": 1.08}}, {"hop": 7, "between_forms": ["G", "H"], "atoms_that_move_A": [["O", 1.92]], "O_at_the_top": {"height_A": 0.38, "neighbours_A": {"Nb": [2.11, 2.15, 2.19, 2.41, 2.43, 2.58]}, "next_atom_beyond_those_A": 2.93, "Voronoi_volume_A3": 12.1, "Bader_charge_e": -1.34}, "top_over_its_two_ends_eV": {"r²SCAN": [0.78, 0.63]}, "top_over_the_lowest_form_eV": {"r²SCAN": 1.12}}], "lowest_route_along_[1-10]": {"hops_in_a_repeat": 4, "repeat_A": {"[1-10]": 4.67, "[22-1]": 0.0}, "highest_hop": 6, "migration_barrier_eV": {"r²SCAN": 1.08, "PBEsol": 1.03, "RPBE": 0.91}}, "lowest_route_along_[22-1]": {"hops_in_a_repeat": 12, "repeat_A": {"[1-10]": 0.0, "[22-1]": 9.91}, "highest_hop": 7, "migration_barrier_eV": {"r²SCAN": 1.12, "PBEsol": 1.02, "RPBE": 0.99}}}], "result": {"in the perfect crystal": {"carried_in_r²SCAN_by": "O as an interstitial", "activation_energy_eV": {"r²SCAN": 1.1, "PBEsol": 1.08, "RPBE": 0.93}}, "along [1-10]": {"carried_in_r²SCAN_by": "O as an interstitial", "activation_energy_eV": {"r²SCAN": 1.08, "PBEsol": 1.03, "RPBE": 0.91}}, "along [22-1]": {"carried_in_r²SCAN_by": "O as an interstitial", "activation_energy_eV": {"r²SCAN": 1.12, "PBEsol": 1.02, "RPBE": 0.99}}, "segregation_energy_eV_negative_if_bound": {"r²SCAN": 0.13, "PBEsol": 0.01, "RPBE": 0.04}, "easiest_top_over_the_lowest_state_in_the_perfect_crystal_eV": {"r²SCAN": 1.21, "PBEsol": 1.03, "RPBE": 0.95}, "easiest_direction_less_the_perfect_crystal_eV": {"r²SCAN": -0.02, "PBEsol": -0.06, "RPBE": -0.02}, "agreement": "In PBEsol the activation energy is lower along the boundary. In r²SCAN and RPBE the difference is within 0.05 eV of zero. They span 0.04 eV, or 67% of the largest.", "with_the_segregation_energy_counted": {"about": "That difference plus the segregation energy is the change in the activation energy of the flux of O, while it's dilute and in equilibrium with the perfect crystal. A strongly bound one soon fills its sites, and then gains less.", "easiest_direction_less_the_perfect_crystal_eV": {"r²SCAN": 0.11, "PBEsol": -0.05, "RPBE": 0.02}, "agreement": "In r²SCAN that flux has a higher activation energy along the boundary. In PBEsol and RPBE the difference is within 0.05 eV of zero. They span 0.16 eV, or 145% of the largest."}, "log10_rates": {"about": "The common logarithm of (kT/h) exp(−E/kT), per second, with that activation energy as E. The prefactor is assumed, and entropies and correlation are left out, so it may be off by a few powers of ten.", "at_100_C": {"easiest direction": {"r²SCAN": -1.7, "PBEsol": -0.9, "RPBE": 0.6, "spread": 2.3}, "perfect crystal": {"r²SCAN": -2.0, "PBEsol": -1.7, "RPBE": 0.3, "spread": 2.3}}, "at_400_C": {"easiest direction": {"r²SCAN": 5.1, "PBEsol": 5.5, "RPBE": 6.3, "spread": 1.2}, "perfect crystal": {"r²SCAN": 4.9, "PBEsol": 5.1, "RPBE": 6.2, "spread": 1.3}}}}, "structures": {"of": "O as an interstitial, at the boundary, relaxed in r²SCAN", "cell_A": [[9.3435, 0.0, 0.0], [4.6718, 9.9103, 0.0], [0.0, 0.0, 25.0882]], "boundary_at_z_A": 12.54, "symbols": "Nb Nb Nb Nb Nb Nb Nb Nb Nb Nb Nb Nb Nb Nb Nb Nb Nb Nb Nb Nb Nb Nb Nb Nb Nb Nb Nb Nb Nb Nb Nb Nb Nb Nb Nb Nb Nb Nb Nb Nb Nb Nb Nb Nb Nb Nb Nb Nb Nb Nb Nb Nb Nb Nb Nb Nb Nb Nb Nb Nb Nb Nb Nb Nb Nb Nb Nb Nb Nb Nb Nb Nb Nb Nb Nb Nb Nb Nb Nb Nb Nb Nb Nb Nb Nb Nb Nb Nb Nb Nb Nb Nb Nb Nb Nb Nb Nb Nb Nb Nb Nb Nb Nb Nb Nb Nb Nb Nb Nb Nb Nb Nb Nb Nb Nb Nb Nb Nb Nb Nb Nb Nb Nb Nb Nb Nb Nb Nb O", "lowest_form_A": [[3.33, 4.57, 0.03], [0.42, 6.76, 0.73], [2.42, 2.02, 0.93], [3.2, 9.02, 1.53], [0.56, 4.03, 1.63], [4.11, 8.99, 23.46], [1.47, 4.07, 23.56], [2.25, 6.98, 24.16], [4.25, 1.8, 24.36], [1.34, 9.52, 25.06], [8.01, 4.57, 0.03], [5.09, 6.76, 0.73], [7.09, 2.02, 0.93], [7.87, 9.02, 1.53], [5.23, 4.03, 1.63], [8.78, 8.99, 23.46], [6.14, 4.07, 23.56], [6.92, 6.98, 24.16], [8.92, 1.8, 24.36], [6.01, 9.52, 25.06], [2.91, 6.29, 2.33], [0.41, 1.33, 2.44], [0.64, 8.53, 3.11], [2.84, 3.61, 3.23], [0.55, 5.81, 3.9], [2.89, 0.84, 3.97], [2.93, 8.0, 4.64], [0.53, 3.05, 4.76], [2.86, 5.24, 5.48], [0.58, 0.28, 5.48], [0.57, 7.43, 6.22], [2.9, 2.48, 6.32], [0.53, 4.67, 7.05], [2.92, 9.64, 7.04], [0.59, 1.92, 7.88], [2.86, 6.87, 7.77], [2.88, 4.11, 8.62], [0.54, 9.07, 8.59], [2.98, 1.39, 9.41], [0.5, 6.34, 9.34], [0.58, 3.65, 10.19], [2.76, 8.61, 10.1], [0.89, 0.89, 11.0], [2.91, 5.89, 10.9], [2.74, 3.18, 11.8], [0.06, 7.95, 11.72], [3.63, 0.46, 12.52], [0.95, 5.39, 12.45], [4.55, 2.96, 13.49], [2.16, 8.24, 13.18], [1.78, 0.98, 14.2], [3.82, 5.89, 14.07], [1.9, 3.67, 14.98], [4.12, 8.65, 14.91], [4.14, 1.41, 15.78], [1.61, 6.41, 15.56], [4.05, 4.17, 16.53], [1.76, 9.11, 16.44], [1.76, 1.95, 17.32], [4.04, 6.91, 17.21], [1.7, 4.71, 18.04], [4.11, 9.66, 18.04], [4.07, 2.5, 18.88], [1.74, 7.46, 18.74], [4.06, 5.26, 19.6], [1.79, 0.32, 19.62], [4.12, 8.02, 20.33], [1.73, 3.06, 20.45], [1.78, 5.81, 21.11], [4.11, 0.87, 21.19], [1.83, 8.57, 21.86], [4.03, 3.58, 21.98], [4.26, 6.29, 22.65], [1.76, 1.34, 22.76], [7.58, 6.29, 2.34], [5.08, 1.33, 2.44], [5.32, 8.53, 3.1], [7.51, 3.61, 3.23], [5.22, 5.81, 3.9], [7.56, 0.84, 3.97], [7.6, 8.0, 4.64], [5.21, 3.05, 4.76], [7.54, 5.24, 5.48], [5.26, 0.27, 5.5], [5.24, 7.44, 6.2], [7.58, 2.48, 6.32], [5.2, 4.66, 7.05], [7.59, 9.64, 7.04], [5.26, 1.91, 7.89], [7.54, 6.87, 7.77], [7.56, 4.11, 8.62], [5.23, 9.08, 8.54], [7.66, 1.41, 9.43], [5.17, 6.31, 9.27], [5.24, 3.62, 10.19], [7.41, 8.59, 10.08], [5.58, 0.9, 11.02], [7.56, 5.91, 10.9], [7.42, 3.22, 11.82], [4.79, 7.92, 11.56], [8.39, 0.49, 12.59], [5.61, 5.36, 12.48], [9.3, 3.0, 13.45], [6.52, 8.17, 13.29], [6.42, 0.95, 14.16], [8.2, 5.74, 14.02], [6.52, 3.63, 15.02], [8.74, 8.59, 14.84], [8.82, 1.42, 15.78], [6.26, 6.39, 15.69], [8.74, 4.16, 16.5], [6.41, 9.11, 16.48], [6.43, 1.94, 17.32], [8.68, 6.9, 17.2], [6.37, 4.71, 18.06], [8.78, 9.64, 18.01], [8.74, 2.51, 18.88], [6.41, 7.46, 18.78], [8.74, 5.25, 19.59], [6.46, 0.31, 19.59], [8.8, 8.02, 20.31], [6.4, 3.06, 20.45], [6.46, 5.81, 21.12], [8.78, 0.87, 21.19], [6.5, 8.57, 21.86], [8.7, 3.58, 21.98], [8.94, 6.29, 22.65], [6.43, 1.34, 22.75], [9.84, 7.07, 13.8]], "top_of_the_easiest_route_A": [[3.33, 4.57, 0.03], [0.42, 6.76, 0.73], [2.42, 2.02, 0.93], [3.2, 9.02, 1.53], [0.56, 4.03, 1.63], [4.11, 8.99, 23.46], [1.47, 4.07, 23.56], [2.25, 6.98, 24.16], [4.25, 1.8, 24.36], [1.34, 9.52, 25.06], [8.01, 4.57, 0.03], [5.09, 6.76, 0.73], [7.09, 2.02, 0.93], [7.87, 9.02, 1.53], [5.23, 4.03, 1.63], [8.78, 8.99, 23.46], [6.14, 4.07, 23.56], [6.92, 6.98, 24.16], [8.92, 1.8, 24.36], [6.01, 9.52, 25.06], [2.9, 6.29, 2.34], [0.42, 1.33, 2.43], [0.62, 8.52, 3.1], [2.84, 3.6, 3.22], [0.53, 5.81, 3.9], [2.87, 0.82, 3.96], [2.9, 7.99, 4.62], [0.53, 3.04, 4.73], [2.85, 5.25, 5.47], [0.56, 0.25, 5.47], [0.52, 7.41, 6.21], [2.88, 2.47, 6.28], [0.51, 4.66, 7.07], [2.86, 9.62, 6.97], [0.53, 1.88, 7.83], [2.85, 6.82, 7.74], [2.84, 4.06, 8.58], [0.48, 9.04, 8.53], [2.83, 1.32, 9.34], [0.55, 6.31, 9.39], [0.42, 3.6, 10.16], [2.78, 8.58, 9.86], [0.65, 0.8, 11.0], [3.06, 5.63, 10.93], [2.42, 2.86, 11.65], [0.35, 8.03, 11.67], [3.55, 0.38, 12.64], [1.24, 5.34, 12.61], [4.27, 3.11, 13.32], [1.95, 7.96, 13.76], [1.58, 0.99, 14.13], [3.99, 5.87, 14.18], [1.75, 3.63, 14.92], [4.16, 8.59, 15.06], [4.06, 1.4, 15.72], [1.74, 6.28, 15.85], [4.09, 4.12, 16.48], [1.75, 9.14, 16.58], [1.74, 1.95, 17.24], [4.09, 6.88, 17.31], [1.75, 4.69, 18.04], [4.11, 9.68, 18.09], [4.09, 2.5, 18.84], [1.74, 7.46, 18.85], [4.1, 5.24, 19.61], [1.78, 0.33, 19.61], [4.14, 8.02, 20.37], [1.75, 3.06, 20.43], [1.79, 5.8, 21.13], [4.12, 0.88, 21.19], [1.83, 8.57, 21.88], [4.03, 3.58, 21.98], [4.26, 6.29, 22.66], [1.77, 1.35, 22.75], [7.58, 6.29, 2.33], [5.08, 1.33, 2.43], [5.31, 8.52, 3.1], [7.51, 3.6, 3.21], [5.22, 5.81, 3.9], [7.55, 0.83, 3.94], [7.57, 7.97, 4.65], [5.2, 3.05, 4.73], [7.53, 5.23, 5.48], [5.21, 0.26, 5.46], [5.22, 7.4, 6.22], [7.57, 2.48, 6.26], [5.2, 4.66, 7.05], [7.52, 9.58, 7.04], [5.2, 1.9, 7.79], [7.55, 6.83, 7.84], [7.54, 4.09, 8.6], [5.21, 9.01, 8.55], [7.54, 1.36, 9.3], [5.23, 6.28, 9.34], [5.1, 3.6, 10.13], [7.46, 8.53, 10.18], [5.24, 0.94, 10.84], [7.78, 5.82, 11.04], [7.13, 2.83, 11.66], [4.82, 7.81, 11.6], [8.16, 0.3, 12.63], [5.96, 5.33, 12.62], [8.92, 3.16, 13.3], [6.63, 8.1, 13.3], [6.29, 0.97, 14.18], [8.64, 5.97, 14.16], [6.43, 3.65, 14.94], [8.75, 8.62, 14.98], [8.72, 1.42, 15.72], [6.4, 6.35, 15.71], [8.74, 4.13, 16.48], [6.42, 9.11, 16.49], [6.42, 1.97, 17.28], [8.72, 6.89, 17.27], [6.42, 4.68, 18.06], [8.76, 9.68, 18.07], [8.76, 2.51, 18.86], [6.42, 7.45, 18.81], [8.76, 5.24, 19.61], [6.46, 0.33, 19.63], [8.79, 8.02, 20.36], [6.42, 3.05, 20.44], [6.47, 5.79, 21.13], [8.8, 0.88, 21.19], [6.5, 8.57, 21.88], [8.71, 3.58, 21.98], [8.93, 6.29, 22.66], [6.44, 1.35, 22.76], [2.68, 8.43, 11.88]]}, "notes_on_the_results": {"doubts": ["For O as an interstitial, at the boundary: at its highest point along [22-1] the two sides have sheared by 0.4 Å, which one defect couldn't do to a wide boundary, so that barrier may depend on the cell's width."]}, "run_times": ["search for forms and paths on the learned potential PET-MAD, 28 runs (128 to 129 atoms): 2 to 1,180 s each on 8 vCPUs (AMD EPYC, AMD EPYC 9755, Intel Xeon).", "search for forms and paths on the learned potential PET-MAD, 2 runs (129 atoms): 76 to 5,038 s each on 16 vCPUs (AMD EPYC, AMD EPYC 9755).", "force constants on the learned potential PET-MAD, from which DFT's optimiser starts, 24 runs (128 to 129 atoms): 26 to 192 s each on 8 vCPUs (AMD EPYC, AMD EPYC 9755, Intel Xeon).", "r²SCAN relaxations of forms, paths and saddles in the DFT code, 28 runs (128 to 129 atoms): 14 to 281 s each on one H100.", "r²SCAN single point, with a search for lower electronic states, in the DFT code, 23 runs (128 to 129 atoms): 37 to 63 s each on one H100.", "PBEsol stresses of the perfect crystal, for its lattice, in the DFT code (1 atoms): 9 s on 16 vCPUs (AMD EPYC).", "PBEsol single point, with a search for lower electronic states, in the DFT code, 12 runs (128 to 129 atoms): 16 to 37 s each on one H100.", "RPBE stresses of the perfect crystal, for its lattice, in the DFT code (1 atoms): 7 s on 16 vCPUs (AMD EPYC).", "RPBE single point, with a search for lower electronic states, in the DFT code, 12 runs (128 to 129 atoms): 19 to 41 s each on one H100.", "r²SCAN relaxations of forms, paths and saddles in the DFT code, 2 runs (128 to 129 atoms): 313 to 500 s each on 8 vCPUs (AMD EPYC, AMD EPYC 9755).", "r²SCAN single point, with a search for lower electronic states, in the DFT code (128 atoms): 755 s on 16 vCPUs (AMD EPYC 9755).", "r²SCAN relaxations of forms, paths and saddles in the DFT code, in which at least one calculation stopped for want of memory: 556 s on 8 vCPUs (AMD EPYC 9755).", "r²SCAN relaxations of forms, paths and saddles in the DFT code (129 atoms): 552 s on 16 vCPUs (AMD EPYC 9755)."]}